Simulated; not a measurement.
{"property": "segregation of a dopant, solute or vacancy to a planar fault", "host": "Mo", "host_structure": "bcc", "fault": "top of the slip by 1/2[1 -1 1] on (1 1 0)", "guest": "Nb on a site of Mo", "series": ["Guests on sites of Mo at the top of the slip by 1/2[1 -1 1] on (1 1 0) in bcc Mo"], "definition": "A segregation energy is that of the cell with the guest at a site, less that with it at the reference, 10.1 Å from the fault's middle. A negative one means that the fault binds the guest. The crystal has slipped by 0.50 of the vector, where its energy is highest, so a negative one lowers the barrier to slip.", "method": "r²SCAN, with plane waves and PAW, in a fixed periodic cell of 120 sites, in which the faults lie 22 Å apart and the guest 8.9 Å from its images. The learned potential PET-MAD, which knows no charge, relaxed 15 starts, with the guest or its neighbours pushed off each site. r²SCAN relaxed every atom, from each ideal site, keeping each start's symmetry, with each atomic plane's centre held sideways. The plane waves faded out smoothly about a cutoff of 450 eV, with Gaussian smearing of 0.2 eV, and energies are taken to zero width. It was relaxed on 4×3×1 k-points, and its energy is on 7×6×2 (generalised). The DFT code's search for lower electronic states ran on each final structure, on the coarser mesh, and included magnetic ones. PBEsol and RPBE repeated the main sites as single points on r²SCAN's structures, at 300 and 300 eV. The structures were scaled by 0.993 for PBEsol and 1.008 for RPBE, which brings the pure host to that functional's own volume. There is no spin–orbit coupling, and no vibration or temperature. Neighbours are listed out to 3.33 Å, or to 1.22 times the nearest one's distance if that is more.", "known_errors": "These segregation energies haven't been checked against measurements. Wider or longer cells, or denser k-meshes, moved the energies of ten substitutional solutes in nonmagnetic elemental metals by 0.005 eV (5%) on average, and at most by 0.02. Larger cells weren't tried in compounds. A search with three times the starts and no symmetry changed one of 13 cases drawn at random, none of them an interstitial, by over 0.01 eV. That was Ni in TiN, by 0.06, which can leave its site in several directions. A metal's expansion is an estimate, corrected by the finer mesh's stress and a guessed stiffness, and can differ by 0.05 Å from its relaxed structure's.", "segregation_energy_on_the_site_nearest_the_fault's_middle_eV": {"r2SCAN": -0.032, "PBEsol": -0.005, "RPBE": -0.009}, "agreement": "A method is within 0.01 of zero, so the sign is unsure. They span 0.027, or 176% of their mean size.", "sites": [{"height_ang": -1.21, "segregation_energy_eV": {"r2SCAN": -0.032, "PBEsol": -0.005, "RPBE": -0.009}, "r2SCAN": {"without_the_guest": {"neighbours_ang": "2 Mo at 2.723, 4 Mo at 2.729, 2 Mo at 2.787, 2 Mo at 3.145, 2 Mo at 3.151", "bader_charge_e": -0.01}, "neighbours_ang": "2 Mo at 2.750, 4 Mo at 2.782, 2 Mo at 2.793, 2 Mo at 3.165, 2 Mo at 3.183", "move_off_the_site_ang": 0.06, "bader_charge_e": 0.66, "segregation_on_the_coarser_mesh_eV": -0.034}}, {"height_ang": -3.44, "segregation_energy_eV": {"r2SCAN": 0.06, "PBEsol": 0.063, "RPBE": 0.061}, "r2SCAN": {"without_the_guest": {"neighbours_ang": "4 Mo at 2.723, 4 Mo at 2.729, 4 Mo at 3.146, 2 Mo at 3.151", "bader_charge_e": 0.0}, "neighbours_ang": "8 Mo at 2.747, 4 Mo at 3.158, 2 Mo at 3.163", "move_off_the_site_ang": 0.0, "bader_charge_e": 0.68, "segregation_on_the_coarser_mesh_eV": 0.053}}, {"height_ang": -5.66, "segregation_energy_eV": {"r2SCAN": 0.009}, "r2SCAN": {"without_the_guest": {"neighbours_ang": "2 Mo at 2.723, 6 Mo at 2.729, 2 Mo at 3.146, 4 Mo at 3.152", "bader_charge_e": 0.0}, "neighbours_ang": "6 Mo at 2.747, 2 Mo at 2.751, 2 Mo at 3.156, 4 Mo at 3.162", "move_off_the_site_ang": 0.0, "bader_charge_e": 0.69, "segregation_on_the_coarser_mesh_eV": 0.005}}, {"height_ang": -7.89, "segregation_energy_eV": {"r2SCAN": -0.001}, "r2SCAN": {"without_the_guest": {"neighbours_ang": "8 Mo at 2.729, 6 Mo at 3.151", "bader_charge_e": 0.0}, "neighbours_ang": "8 Mo at 2.749, 6 Mo at 3.161", "move_off_the_site_ang": 0.0, "bader_charge_e": 0.69, "segregation_on_the_coarser_mesh_eV": -0.002}}, {"height_ang": -10.11, "role": "the reference", "stands_at_eV": 0.0, "r2SCAN": {"without_the_guest": {"neighbours_ang": "8 Mo at 2.729, 6 Mo at 3.151", "bader_charge_e": 0.0}, "neighbours_ang": "8 Mo at 2.748, 6 Mo at 3.161", "move_off_the_site_ang": 0.0, "bader_charge_e": 0.69}}], "change_in_the_fault's_energy_for_each_percent_of_those_sites_mJ_per_m2": {"about": "It's an estimate for dilute guests spread at random, with no segregation. One part sums the energies on the 6 atomic planes of Mo nearest the fault, and is uncertain by about 0.7, from the reference alone. The other is from the fault's own stress, as each per cent changes the lattice by +0.042%, taken as alike along all axes.", "r2SCAN": 2.6, "its_parts": {"from_the_sites": 1.7, "from_the_lattice": 0.9}}, "relaxation_volume_at_the_reference_from_the_cell's_pressure_r2SCAN_ang3": 2.0, "clean_fault_r2SCAN": {"energy_mJ_per_m2": 1555, "expansion_along_the_normal_ang": 0.18, "volume_for_each_site_ang3": 15.77}, "perfect_crystal_r2SCAN": {"space_group": "Im-3m (229)", "unstrained_cell_to_which_the_indices_refer": {"a_ang": 3.151, "b_ang": 3.151, "c_ang": 3.151, "alpha": 90.0, "beta": 90.0, "gamma": 90.0}, "bulk_modulus_at_fixed_shape_and_sites_GPa": 272}, "structures_r2SCAN": {"about": "The atoms are those nearest the guest, in Å from it, with z along the fault's normal.", "cell_ang": [[7.277, -5.145, 0.0], [1.819, 10.291, 0.0], [0.455, -1.286, 22.457]], "at_a_height_of_-1.21_ang": ["Nb 0.000 0.000 0.000", "Mo 2.749 0.004 -0.045", "Mo -2.751 -0.001 -0.045", "Mo 0.925 -2.622 -0.066", "Mo -0.912 -1.295 -2.287", "Mo 0.910 1.297 -2.287", "Mo -0.928 2.623 -0.065", "Mo 1.381 0.011 2.426", "Mo -1.384 -0.008 2.427", "Mo 1.820 2.589 -0.058", "Mo -1.822 -2.588 -0.058", "Mo 1.816 -1.283 -2.276", "Mo -1.819 1.285 -2.275", "Mo -0.458 -2.555 2.368", "Mo 0.456 2.558 2.368", "Mo 2.270 -2.565 2.373", "Mo -2.273 2.566 2.372", "Mo 3.636 -2.572 -0.061", "Mo 3.636 1.289 -2.282", "Mo -3.637 -1.287 -2.282", "Mo 0.002 -3.862 -2.282", "Mo -0.005 3.863 -2.283", "Mo -0.002 0.001 -4.501", "Mo 3.185 2.573 2.372", "Mo -3.187 -2.572 2.373", "Mo 4.101 -0.004 2.382", "Mo 0.457 -1.291 4.612", "Mo -0.459 1.293 4.612"], "at_the_reference": ["Nb 0.000 0.000 0.000", "Mo 2.747 -0.001 0.001", "Mo -2.747 0.001 0.001", "Mo -0.917 2.590 0.001", "Mo 0.917 -2.590 0.001", "Mo 0.916 1.295 -2.245", "Mo 0.916 1.295 2.245", "Mo -0.916 -1.296 2.246", "Mo -0.916 -1.296 -2.245", "Mo -1.823 1.289 2.237", "Mo 1.823 -1.289 2.236", "Mo -1.824 1.289 -2.237", "Mo 1.825 2.581 0.001", "Mo -1.825 -2.581 0.001", "Mo 1.823 -1.289 -2.237", "Mo 3.638 -2.573 0.001", "Mo -0.001 3.862 -2.231", "Mo 3.641 1.286 -2.231", "Mo 3.641 1.286 2.232", "Mo -0.001 3.862 2.231", "Mo -3.641 -1.287 -2.231", "Mo 0.001 -3.862 -2.231", "Mo 0.001 -3.862 2.231", "Mo -3.641 -1.287 2.231", "Mo 0.000 0.000 -4.462", "Mo 0.000 0.000 4.464"]}, "run_times": ["r²SCAN relaxation of the perfect crystal, in the DFT code (1 atoms): 13 s on 8 vCPUs (AMD EPYC).", "r²SCAN single points of the perfect crystal, in the DFT code (10 atoms): 82 s on 8 vCPUs (AMD EPYC).", "r²SCAN relaxations and single points along a slip, in the DFT code (10 atoms): 1,217 s on 16 vCPUs (AMD EPYC).", "a search of a guest's sites and forms on the learned potential PET-MAD (120 atoms): 27 s on 16 vCPUs (AMD EPYC).", "r²SCAN runs of the wide cell without a guest, in the DFT code, 2 runs (120 atoms): 443 to 1,211 s each on 16 vCPUs (AMD EPYC).", "r²SCAN relaxation and single point of a guest at one site, in the DFT code, 5 runs (120 atoms): 2,007 to 3,909 s each on 16 vCPUs (AMD EPYC, Intel Xeon).", "PBEsol search for the perfect crystal's volume, in the DFT code (1 atoms): 5 s on 8 vCPUs (AMD EPYC).", "PBEsol single points on r²SCAN's structures, in the DFT code, 3 runs (120 atoms): 599 to 888 s each on 16 vCPUs (AMD EPYC, Intel Xeon).", "RPBE search for the perfect crystal's volume, in the DFT code (1 atoms): 6 s on 8 vCPUs (AMD EPYC).", "RPBE single points on r²SCAN's structures, in the DFT code, 3 runs (120 atoms): 706 to 721 s each on 16 vCPUs (AMD EPYC, Intel Xeon)."]}